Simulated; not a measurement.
{"formula": "V3Ag", "space_group": "Cmmm", "property": "magnetic ground state among collinear orders", "method": {"name": "r²SCAN", "program": "dft", "known_error": "On metals of V to Ni other than oxides and halides in our tests, it told rightly whether a magnet has a net moment or is an antiferromagnet in 82 of 96, made strong magnets' net moments 14% too large on average, and gave moments to 13 of 22 that have no magnetic order. Its competing phases and elements may have used any of our builds. Put on one zero, their energies agreed within 0.13 meV per atom in nine of ten, but about one magnetic run in fifty ended in another state."}, "notes": ["The moments are spins alone, and a site's is that within a sphere whose radius is about 0.4 of its atom's shortest bond.", "A label such as V2 counts that element's sites, in the structure's order.", "Plain r²SCAN's moments in the antiferromagnetic metals that we tested were about right where the measured ones are large, but 1 to 2 μB too high where those are about 2 μB or less. Plain r²SCAN also gives moments, small or large, to many metals that have no magnetic order."], "caution": "Some of these results are doubtful; see the notes after them.", "values": {"magnetic_order": "antiferromagnetic", "kind_of_order_is_decided_in_this_method": false, "net_moment_μB_per_formula_unit": 0.0, "site_moments_μB": {"V2": [0.74, -0.74]}, "list_of_orders": [{"order": "the ground state's order (spins opposed in half of the V2–V2 pairs at 2.63 Å and all at 4.70 Å)", "energy_meV_per_magnetic_atom": -1.1}, {"order": "parallel spins (0.1 μB on V)", "energy_meV_per_magnetic_atom": -0.5}, {"order": "spins opposed in half of the V2–V2 pairs at 2.63 Å and none at 4.70 Å (0.4 μB on V)", "energy_meV_per_magnetic_atom": -0.4}, {"order": "no moments", "energy_meV_per_magnetic_atom": 0}]}, "structure": {"cell": {"a": 3.078, "b": 4.295, "c": 8.702}, "sites": [["V", "2a", 0, 0, 0], ["V", "4l", 0, 0.5, 0.2302], ["Ag", "2d", 0, 0, 0.5]], "relaxed_in": "r²SCAN", "starting_structure": "a guess, made by putting other elements into a known structure and scaling its cell"}, "ground_state": {"method": "r²SCAN", "program": "dft", "energy_above_hull_meV_per_atom": 147}, "notes_on_the_results": {"notes": ["By their coarse meshes of k-points, the list's energies can be several meV off.", "The magnetic order is undecided, since the lowest states are too close to rank with confidence. The values are for one of them. Spins are opposed in half of the V2–V2 pairs at 2.64 Å and in all at 3.08 Å. The spins form alternating (112) layers, 2.2 Å apart. DFT often gives a metal weak moments that the real one lacks, so this one's may not be real.", "This is the lowest state found from 11 collinear starts. The list's distances and energies, per magnetic atom, are from rougher runs with fewer k-points, on the structure relaxed from parallel spins. With the two compared states relaxed and with the full k-points, this state lies 2.5 meV per magnetic atom below parallel spins. The atoms that count as magnetic here are 2/3 of the V.", "In its magnetic order, a distortion strains the crystal by up to 0.6%, which is averaged out in the structure that is given."]}}